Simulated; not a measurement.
{"material": "Fm-3m Pd(111) on C2/c Y₂MoO₆(110)", "family": "metals on semiconductors and insulators", "design": {"substrate": "Y2MoO6", "film": "Pd", "fit": 1}, "method": "One abrupt interface between two stoichiometric slabs in vacuum, at 0 K, with the film strained to the substrate. Indices are on the axes of each space group's standard setting. Each crystal was relaxed beforehand in r²SCAN+rVV10 in VASP. The learned potential PET-MAD ranked its faces and endings, and with D3 chose the arrangement, and but for magnetic metals and some other magnets set the film's thinning and inner displacements and each slab's far face, which DFT holds as they are. r²SCAN+rVV10 in our DFT code (PAW, 480 eV, dipole correction) relaxed up to 6 Å on each side of the interface, and the same atoms of each slab alone, for up to three pairs of endings. The values are those of the pair with the highest work of separation less the cost of its two cuts, which is the potential's less what the bare slabs gain in DFT. Band edges are those of the unstrained bulk crystals in HSE06, plus any spin–orbit shift from r²SCAN in VASP, lined up by the atoms' potentials in each slab's middle, and followed to the interface along any field there.", "check_against_measurements": {"summary": "The barriers were compared with published measurements on 249 pairs, whatever face was measured and with a pair's two barriers related by its measured gap, and were 0.45 eV off for electrons and 0.53 for holes (root mean square), with the largest misses on wide gaps. Their differences between two substrates under one metal beat predicting none, though for electrons only narrowly without the gaps of over 5 eV, but those between two metals on one substrate didn't: they were 0.44 eV off against 0.38, though 70% of those measured at 0.2 eV or more had the right sign. The works were compared with those of 62 pairs, mostly from liquid drops on ceramics or glass and then raised by 28% (the median by which the solid metals' calculated surface energies exceed their liquids' measured surface tensions), and were 0.76 J/m² too high on average, most of all on nitrides, SiC and diamond, and their differences were worse than predicting none (1.04 against 0.54 J/m²). The dipole is unchecked. Where two metals' barriers were calculated to differ by 0.65 eV or more, the measured difference was typically a third of that, so a ranking of metals is the calculation's, and may not hold in real contacts. The 25 electron barriers that were calculated at 0.6 eV or less, with 1.5 eV or more for holes, were 0.5 eV too low on average. About a fifth of the library was added after this comparison: most of its magnets, ordered alloys and semimetals, every crystal of over 24 atoms, and those with Pr, Nd or a noble gas. Eleven electron barriers with those metals, seven of them Cr's, were then 0.77 eV off, or 0.43 without Cr on BN, which was 2.2 eV too low. Three more were stopped unfinished.", "properties": {"electron barrier": {"bar": "missed, with an error in a change of substrate of 0.63 eV, against a bar of 0.40 and 1.31 for predicting no change", "least_change_taken_as_resolved": "0.65 eV"}, "hole barrier": {"bar": "missed, with an error in a change of substrate of 0.80 eV, against a bar of 0.40 and 1.71 for predicting no change", "least_change_taken_as_resolved": "0.8 eV"}}, "failed": {"a barrier's change between two metals on one substrate": "an error of 0.44 eV, against a bar of 0.40 and 0.38 for predicting no change", "work of separation": "an error in a change of 1.04 J/m², against a bar of 0.45 and 0.54 for predicting no change"}}, "known_limit": "Against measurements of liquid metals on crystals with a gap, this method's works of separation did worse than predicting no change. They are those of ideal, clean faces, and can be many times the measured ones, above all on diamond, SiC and nitrides.", "warnings": ["Only those faces of Y₂MoO₆ that have small cells were tried, so it may have one of lower energy.", "Nothing tests how far the two crystals would react in time, or whether this interface could be grown. Other faces, endings or oxygen contents can give very different values."], "caution": "Some of these results are doubtful; see the notes after them.", "substrate": {"formula": "Y2MoO6", "space_group": "C2/c", "lattice_lengths_A": [16.307, 10.98, 5.335], "face": "(110)", "cells_in_the_ending": 1, "outer_planes_before_relaxing": "O, MoO at 1.2 Å, O at 1.5 Å, YO at 2.1 Å (the cut goes through a plane of YO₂, and leaves it partly filled, with O)", "on_the_relaxed_bare_face": "each element's outermost atom lies at a depth of 0.0 Å for O, 1.4 Å for Mo and 2.4 Å for Y", "hse06_gap_eV": 3.33, "r2scan_rvv10_gap_without_spin_orbit_coupling_eV": 2.3, "spin_orbit_coupling_included": true, "bare_ionisation_energy_eV": 7.86, "bare_electron_affinity_eV": 4.53}, "film": {"formula": "Pd", "space_group": "Fm-3m", "lattice_lengths_A": [3.897, 3.897, 3.897], "face": "(111)", "cells_in_the_ending": 1, "outer_planes_before_relaxing": "Pd, Pd at 2.3 Å", "note": "The lattice lengths are the unstrained crystal's, and the bare levels the strained film's.", "bare_work_function_eV": 5.39}, "fit": "8 cells of Pd(111) on 1 of Y₂MoO₆(110), with [10-1] along [001], in 50.6 Å² and 156 atoms; the film is strained by −0.4% and −3.3% in the plane and +2.1% along its normal", "values": {"electron_barrier_eV": 1.32, "hole_barrier_eV": 2.01, "work_of_separation_J_per_m2": 0.68, "shortest_distance_across_A": 2.1, "interface_dipole_eV": -0.46}, "standard_errors": {"work_of_separation_J_per_m2": 0.01, "electron_barrier_eV": 0.32, "hole_barrier_eV": 0.32, "interface_dipole_eV": 0.13, "shortest_distance_across_A": 0.04}, "definitions": {"electron_barrier_eV": "The substrate's conduction edge less the Fermi level.", "hole_barrier_eV": "The Fermi level less the substrate's valence edge.", "work_of_separation_J_per_m2": "The energy to part the interface into two relaxed slabs, with the film still strained.", "shortest_distance_across_A": "The shortest distance between an atom of the substrate and one of the film.", "interface_dipole_eV": "How far joining raises the film's levels against the substrate's, from where a common vacuum level puts them.", "standard_errors": "Rough allowances for tied endings, a field in a slab, charge in r²SCAN's bands or a semimetal's gap on the k-mesh. They aren't statistical, and leave out the method's own error."}, "search": ["the learned potential PET-MAD, with D3's dispersion, relaxed 32 placings of 2 pairs of endings, and has a work of separation of 0.82 J/m² for this one", "Y₂MoO₆ ends, before relaxing and in one cell of its face, in O, MoO at 1.2 Å, O at 1.5 Å, YO at 2.1 Å (the cut goes through a plane of YO₂, and leaves it partly filled, with O)"], "other_endings": ["in the same DFT with Y₂MoO₆ ending in O, O₂ at 1.3 Å, Mo at 1.5 Å, YO₂ at 2.7 Å (the cut goes through a plane of YO₂, and leaves it partly filled, with O), which ranks 0.02 J/m² behind: electron barrier 0.68 eV, hole barrier 2.65 eV, dipole −0.71 eV and work of separation 0.67 J/m², with a bare ionisation energy of 8.75 eV for Y₂MoO₆ and Pd–O nearest across (its joined cell's furthest atom, of O, moved 2.07 Å; less sure, for a rearranged joined cell)", "another pair of endings ties with the first, in this ranking or in the potential's alone, so its values could have come first"], "bonding": "shortest distance across 2.10 Å (Pd–O, the film's atom first); contacts within 1.17 times their covalent radii and 0.7 Å of both atoms' shortest: Pd–O 5.9 per nm² at 2.10–2.28 Å, Pd–Mo 3.9 per nm² at 2.52–3.22 Å, Pd–Y 3.9 per nm² at 3.07–3.75 Å", "structure": {"cell_A": [[5.335, 0.0, 0.0], [-2.553, 9.493, 0.0], [0.0, 0.0, 56.0]], "symbols": "O Mo O O O Y O O Y O Mo O O O Y O O Y Y O O Y O O O Mo O Y O O Y O O O O Mo Mo O O O O Y O O Y O Mo O O O Y O O Y Y O O Y O O O Mo O Y O O Y O O O O Mo Mo O O O O Y O O Y O Mo O O O Y O O Y Y O O Y O O O Mo O Y O O Y O O O Mo O Pd Pd Pd Pd Pd Pd Pd Pd Pd Pd Pd Pd Pd Pd Pd Pd Pd Pd Pd Pd Pd Pd Pd Pd Pd Pd Pd Pd Pd Pd Pd Pd Pd Pd Pd Pd Pd Pd Pd Pd Pd Pd Pd Pd Pd Pd Pd Pd", "substrate_atoms": 108, "positions_from_the_learned_potential_A": [[4.6, 0.04, 7.4], [3.66, 0.22, 8.78], [-0.24, 8.56, 8.67], [3.15, 1.96, 8.92], [0.48, 2.31, 9.52], [3.98, 3.81, 9.85], [2.12, 9.16, 10.21], [3.08, 5.72, 10.11], [-1.43, 7.72, 10.44], [2.09, 0.47, 11.07], [1.22, 2.05, 11.07], [2.58, 3.23, 11.45], [0.05, 3.98, 11.47], [0.14, 7.28, 11.89], [1.61, 5.59, 12.01], [2.79, 7.54, 12.39], [0.01, 1.56, 12.32], [1.33, 9.14, 12.48], [4.4, 3.43, 13.48], [2.88, 1.56, 13.58], [2.95, 5.01, 13.65], [-1.1, 6.96, 13.95], [0.29, 5.25, 13.96], [0.3, 8.71, 14.44], [-2.28, 9.39, 14.54], [1.67, 1.02, 14.81], [0.85, 2.62, 14.9], [1.73, 4.89, 15.53], [2.83, 6.86, 15.75], [3.52, 3.26, 15.81], [1.56, 8.6, 16.25], [0.08, 6.72, 16.43], [2.31, 0.78, 16.47], [4.98, 1.17, 17.02], [0.23, 4.16, 17.24], [4.33, 2.81, 17.35], [-1.32, 6.61, 17.58], [2.78, 5.26, 17.68], [-1.96, 8.25, 17.9], [0.7, 8.65, 18.46], [2.94, 2.7, 18.49], [1.45, 0.82, 18.67], [-0.51, 6.16, 19.11], [0.18, 2.56, 19.17], [1.28, 4.54, 19.39], [2.16, 6.81, 20.03], [1.34, 8.41, 20.11], [5.3, 0.03, 20.38], [2.72, 0.72, 20.48], [2.73, 4.18, 20.96], [4.12, 2.46, 20.98], [0.07, 4.42, 21.28], [0.12, 7.86, 21.35], [-1.39, 6.01, 21.47], [1.61, 0.27, 22.41], [2.89, 7.91, 22.53], [0.16, 1.87, 22.6], [1.45, 3.83, 22.9], [2.83, 2.1, 22.92], [2.85, 5.56, 23.4], [0.27, 6.25, 23.5], [1.67, 7.37, 23.77], [0.85, 8.97, 23.85], [4.28, 1.75, 24.49], [0.05, 3.72, 24.71], [0.74, 0.12, 24.76], [-1.22, 5.46, 25.21], [2.63, 3.58, 25.39], [2.31, 7.13, 25.42], [-0.36, 7.52, 25.98], [2.78, 1.02, 26.2], [-1.0, 9.16, 26.3], [1.23, 3.47, 26.53], [0.0, 2.12, 26.64], [0.59, 5.11, 26.86], [3.26, 5.51, 27.41], [-2.4, 9.05, 27.45], [1.45, 7.18, 27.63], [2.04, 3.02, 28.07], [0.18, 8.91, 28.13], [3.83, 1.39, 28.35], [-0.62, 3.66, 28.98], [3.9, 5.27, 29.07], [-0.04, 6.38, 29.34], [2.72, 7.07, 29.44], [-0.08, 1.05, 29.95], [-1.24, 8.84, 29.91], [2.6, 1.29, 30.26], [2.66, 4.72, 30.3], [1.14, 2.85, 30.46], [1.62, 6.63, 31.28], [0.05, 4.69, 31.5], [0.17, 8.25, 31.48], [3.93, 0.7, 31.9], [2.82, 8.46, 31.96], [0.12, 2.3, 32.51], [2.88, 3.09, 32.56], [-1.07, 4.23, 32.85], [3.36, 5.8, 32.94], [-0.94, 8.04, 33.39], [2.44, 0.53, 33.74], [0.74, 6.38, 33.36], [1.48, 2.38, 34.21], [-0.38, 4.0, 34.46], [2.2, 4.52, 35.08], [2.71, 7.64, 35.0], [1.59, 6.25, 34.93], [0.04, 7.01, 35.66], [-0.38, 2.09, 48.6], [0.96, 2.89, 46.3], [2.3, 3.69, 44.03], [-0.41, 2.14, 41.71], [0.92, 2.97, 39.41], [0.93, 1.44, 37.07], [0.99, 4.46, 48.6], [2.32, 5.26, 46.3], [3.66, 6.07, 44.03], [0.95, 4.5, 41.77], [2.28, 5.33, 39.54], [2.29, 3.79, 37.11], [2.29, 2.09, 48.6], [3.63, 2.89, 46.3], [-0.37, 3.69, 44.03], [2.25, 2.14, 41.71], [3.58, 2.96, 39.4], [3.62, 1.44, 37.05], [3.65, 4.46, 48.6], [-0.34, 5.26, 46.3], [0.99, 6.07, 44.03], [3.61, 4.49, 41.78], [-0.4, 5.31, 39.57], [-0.39, 3.77, 37.09], [-0.32, 6.83, 48.6], [1.02, 7.63, 46.3], [2.36, 8.44, 44.03], [-0.35, 6.89, 41.78], [1.0, 7.75, 39.56], [0.96, 6.13, 37.43], [2.35, 6.83, 48.6], [-1.65, 7.63, 46.3], [-0.31, 8.44, 44.03], [2.32, 6.89, 41.78], [-1.67, 7.72, 39.52], [3.63, 6.15, 37.31], [-1.62, 9.21, 48.6], [2.27, 0.51, 46.3], [3.6, 1.32, 44.03], [-1.65, 9.28, 41.74], [2.23, 0.6, 39.41], [-0.28, 8.62, 37.19], [1.04, 9.21, 48.6], [4.93, 0.51, 46.3], [0.94, 1.32, 44.03], [1.01, 9.29, 41.76], [4.9, 0.6, 39.42], [2.4, 8.58, 37.18]], "relaxed_positions_A": [[4.6, 0.04, 7.4], [3.66, 0.22, 8.78], [-0.24, 8.56, 8.67], [3.15, 1.96, 8.92], [0.48, 2.31, 9.52], [3.98, 3.81, 9.85], [2.12, 9.16, 10.21], [3.08, 5.72, 10.11], [-1.43, 7.72, 10.44], [2.09, 0.47, 11.07], [1.22, 2.05, 11.07], [2.58, 3.23, 11.45], [0.05, 3.98, 11.47], [0.14, 7.28, 11.89], [1.61, 5.59, 12.01], [2.79, 7.54, 12.39], [0.01, 1.56, 12.32], [1.33, 9.14, 12.48], [4.4, 3.43, 13.48], [2.88, 1.56, 13.58], [2.95, 5.01, 13.65], [-1.1, 6.96, 13.95], [0.29, 5.25, 13.96], [0.3, 8.71, 14.44], [-2.28, 9.39, 14.54], [1.67, 1.02, 14.81], [0.85, 2.62, 14.9], [1.73, 4.89, 15.53], [2.83, 6.86, 15.75], [3.52, 3.26, 15.81], [1.56, 8.6, 16.25], [0.08, 6.72, 16.43], [2.31, 0.78, 16.47], [4.98, 1.17, 17.02], [0.23, 4.16, 17.24], [4.33, 2.81, 17.35], [-1.32, 6.61, 17.58], [2.78, 5.26, 17.68], [-1.96, 8.25, 17.9], [0.7, 8.65, 18.46], [2.94, 2.7, 18.49], [1.45, 0.82, 18.67], [-0.51, 6.16, 19.11], [0.18, 2.56, 19.17], [1.28, 4.54, 19.39], [2.16, 6.81, 20.03], [1.34, 8.41, 20.11], [5.3, 0.03, 20.38], [2.72, 0.72, 20.48], [2.73, 4.18, 20.96], [4.12, 2.46, 20.98], [0.07, 4.42, 21.28], [0.12, 7.86, 21.35], [-1.39, 6.01, 21.47], [1.61, 0.27, 22.41], [2.89, 7.91, 22.53], [0.16, 1.87, 22.6], [1.45, 3.83, 22.9], [2.83, 2.1, 22.92], [2.85, 5.56, 23.4], [0.27, 6.25, 23.5], [1.67, 7.37, 23.77], [0.85, 8.97, 23.85], [4.28, 1.75, 24.49], [0.05, 3.72, 24.71], [0.74, 0.12, 24.76], [-1.22, 5.46, 25.21], [2.63, 3.58, 25.39], [2.31, 7.13, 25.42], [-0.36, 7.52, 25.98], [2.78, 1.02, 26.2], [-1.0, 9.16, 26.3], [1.23, 3.47, 26.53], [0.0, 2.12, 26.64], [0.59, 5.11, 26.86], [3.26, 5.51, 27.41], [-2.4, 9.05, 27.45], [1.45, 7.18, 27.63], [2.04, 3.02, 28.07], [0.18, 8.91, 28.13], [3.83, 1.39, 28.35], [-0.62, 3.66, 28.98], [3.9, 5.27, 29.07], [-0.04, 6.38, 29.34], [2.72, 7.07, 29.44], [-0.08, 1.06, 29.95], [-1.25, 8.84, 29.93], [2.6, 1.3, 30.24], [2.65, 4.72, 30.28], [1.13, 2.86, 30.47], [1.62, 6.63, 31.3], [0.05, 4.7, 31.47], [0.17, 8.26, 31.49], [3.92, 0.72, 31.9], [2.81, 8.49, 31.95], [0.11, 2.34, 32.5], [2.87, 3.14, 32.54], [-1.08, 4.29, 32.83], [3.35, 5.85, 32.89], [-0.95, 8.07, 33.41], [2.42, 0.59, 33.68], [0.68, 6.35, 33.36], [1.47, 2.44, 34.19], [-0.41, 4.02, 34.44], [2.16, 4.6, 35.1], [2.65, 7.7, 34.97], [1.51, 6.33, 34.96], [-0.08, 7.21, 35.5], [-0.33, 1.9, 48.6], [1.01, 2.7, 46.3], [2.35, 3.51, 44.03], [-0.33, 1.97, 41.69], [1.01, 2.82, 39.38], [1.01, 1.33, 37.02], [1.03, 4.28, 48.6], [2.37, 5.08, 46.3], [3.71, 5.88, 44.03], [1.03, 4.32, 41.76], [2.38, 5.17, 39.55], [2.35, 3.7, 37.07], [2.34, 1.9, 48.6], [3.68, 2.7, 46.3], [-0.32, 3.51, 44.03], [2.33, 1.97, 41.69], [3.67, 2.81, 39.37], [3.67, 1.33, 37.02], [3.7, 4.28, 48.6], [-0.3, 5.08, 46.3], [1.04, 5.88, 44.03], [3.69, 4.32, 41.77], [-0.31, 5.15, 39.56], [-0.33, 3.67, 37.07], [-0.27, 6.65, 48.6], [1.07, 7.45, 46.3], [2.4, 8.25, 44.03], [-0.27, 6.72, 41.78], [1.09, 7.59, 39.54], [1.04, 5.99, 37.41], [2.4, 6.65, 48.6], [-1.6, 7.45, 46.3], [-0.26, 8.25, 44.03], [2.4, 6.73, 41.78], [-1.58, 7.57, 39.5], [3.72, 6.04, 37.29], [-1.58, 9.02, 48.6], [2.31, 0.33, 46.3], [3.65, 1.14, 44.03], [-1.57, 9.11, 41.71], [2.33, 0.45, 39.36], [-0.19, 8.46, 37.19], [1.09, 9.02, 48.6], [4.98, 0.33, 46.3], [0.98, 1.14, 44.03], [1.09, 9.12, 41.74], [4.99, 0.45, 39.36], [2.47, 8.47, 37.11]], "largest_force_eV_per_A": 0.076}, "notes_on_the_results": {"warnings": ["Y₂MoO₆'s bare levels, and so the dipole, are those of its partly filled plane, and may be far from a real surface's. So may the line-up, where the crystals hardly bond.", "The joined cell has rearranged, moving an atom of O in Y₂MoO₆ by 1.6 Å, and another search could end elsewhere."]}, "run_times": ["structure search with the learned potential PET-MAD and D3 (156 atoms): 296 s on 16 vCPUs (Intel Xeon).", "r²SCAN+rVV10 potentials and edges of a bulk crystal in our DFT code (36 atoms): 29 s on 16 vCPUs (Intel Xeon).", "HSE06 band edges of a bulk crystal in our DFT code (36 atoms): 14 s on 60 vCPUs (AMD EPYC).", "r²SCAN+rVV10 relaxation of a slab in our DFT code, 5 runs (48 to 156 atoms): 45 to 1,042 s each on 16 vCPUs (AMD EPYC, Intel Xeon).", "r²SCAN+rVV10 single point of a slab in our DFT code, 2 runs (156 atoms): 176 to 195 s each on 60 vCPUs (AMD EPYC, Intel Xeon).", "r²SCAN+rVV10 single point of a slab in our DFT code, 3 runs (48 to 108 atoms): 123 to 252 s each on 16 vCPUs (AMD EPYC, Intel Xeon)."]}